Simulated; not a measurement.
{"material": "amorphous Al₅₁Si₄₉ oxynitride with 34% N", "family": "silicate, aluminate and oxynitride glasses", "design": {"Al": 51, "Mg": 0, "Sr": 0, "La": 0, "Y": 0, "Sc": 0, "Ta": 0, "Ti": 0, "nitrogen": 34}, "nominal_atomic_percent": {"Al": 20.47, "Si": 19.67, "O": 39.51, "N": 20.35}, "method": "One small cell of this glass, which a learned potential quenched from the melt. r²SCAN in the DFT code relaxed the atoms without spin, in a cell whose volume the potential had set, and HSE06 was run on the result. A gap lies between a cell's highest filled and lowest empty levels at Γ, so tail and defect states count. The formation energy is from the elements' crystals and O₂ and N₂ molecules, with no correction. The quench is many orders of magnitude faster than any real melt's, and the glass has no hydrogen or pores, so a deposited film may be denser or lighter. This composition may crystallise, unmix or lose nitrogen when it is really melted.", "check_against_measurements": "None of these values has been checked against measurements.", "atoms_in_the_cell": {"Al": 17, "N": 17, "O": 32, "Si": 16}, "shows_crystalline_order": false, "formation_energy_ev_per_atom": -2.293, "r2scan_gap_ev": 3.981, "hse06_gap_ev": 4.92, "relaxation": {"converged": true, "steps": 6, "energy_change_ev": -0.085, "largest_force_left_ev_per_angstrom": 0.022}, "structure_from_the_learned_potential": {"cubic_cell_side_angstrom": 9.906, "positions_angstrom": {"Al": [[5.452, 2.764, 1.391], [3.49, 4.364, 8.974], [5.148, 6.94, 8.474], [5.528, 6.011, 1.296], [0.959, 1.413, 2.155], [8.701, 9.581, 1.473], [7.964, 4.596, 1.858], [7.163, 9.686, 8.104], [7.666, 6.128, 7.338], [3.534, 4.948, 5.51], [6.491, 6.12, 4.321], [1.875, 6.505, 8.793], [2.917, 2.617, 3.405], [4.16, 0.991, 9.22], [3.651, 2.65, 6.767], [5.943, 9.398, 0.558], [7.746, 1.888, 3.16]], "N": [[7.255, 3.293, 4.276], [7.712, 1.158, 6.918], [4.891, 4.305, 0.437], [2.142, 8.17, 2.753], [6.067, 5.396, 7.901], [2.219, 0.988, 3.355], [9.258, 2.713, 8.766], [7.408, 2.73, 1.495], [6.236, 7.852, 4.628], [6.927, 7.903, 7.437], [2.172, 9.021, 5.421], [1.186, 7.698, 0.062], [2.803, 6.389, 4.765], [1.676, 3.174, 2.148], [6.701, 0.758, 4.147], [9.287, 4.551, 3.326], [7.786, 0.328, 9.838]], "O": [[2.938, 9.806, 9.665], [5.01, 1.13, 0.926], [4.321, 7.57, 6.73], [6.651, 2.833, 8.935], [3.588, 6.211, 9.034], [6.756, 9.101, 2.133], [9.182, 3.513, 6.113], [9.6, 4.588, 0.849], [5.484, 9.841, 6.258], [9.172, 1.001, 2.657], [3.778, 2.59, 8.64], [7.843, 5.654, 5.487], [3.085, 3.313, 5.01], [9.313, 8.028, 2.029], [3.481, 4.404, 7.14], [5.595, 7.55, 0.265], [1.007, 9.505, 7.97], [1.539, 4.699, 9.038], [5.469, 9.797, 8.742], [1.462, 5.954, 2.225], [0.453, 1.349, 6.315], [4.186, 6.241, 2.419], [4.365, 9.287, 3.544], [9.085, 5.493, 8.204], [1.746, 6.966, 7.158], [5.329, 2.431, 5.86], [4.768, 2.917, 3.111], [6.735, 5.671, 2.661], [5.229, 4.913, 4.872], [7.21, 5.242, 0.356], [3.004, 1.073, 6.886], [0.575, 0.319, 0.74]], "Si": [[0.662, 4.457, 2.246], [6.245, 4.412, 9.216], [2.698, 7.525, 6.029], [5.995, 9.214, 3.609], [2.735, 9.414, 3.784], [7.875, 2.09, 9.775], [9.121, 2.146, 7.041], [2.839, 6.664, 3.106], [5.792, 8.253, 6.2], [1.435, 9.332, 9.528], [5.616, 3.361, 4.485], [6.471, 1.131, 5.772], [8.542, 4.259, 4.826], [0.916, 7.599, 1.721], [9.809, 4.345, 9.084], [1.645, 0.281, 6.612]]}}, "structure_relaxed_by_dft": {"cubic_cell_side_angstrom": 9.906, "positions_angstrom": {"Al": [[5.454, 2.771, 1.39], [3.529, 4.369, 8.968], [5.174, 6.956, 8.482], [5.521, 6.018, 1.3], [0.961, 1.407, 2.145], [8.724, 9.567, 1.467], [7.961, 4.59, 1.857], [7.137, 9.693, 8.101], [7.664, 6.116, 7.348], [3.525, 4.945, 5.5], [6.505, 6.127, 4.321], [1.9, 6.496, 8.792], [2.909, 2.616, 3.397], [4.161, 0.998, 9.218], [3.624, 2.664, 6.765], [5.946, 9.41, 0.566], [7.751, 1.879, 3.155]], "N": [[7.267, 3.266, 4.311], [7.694, 1.176, 6.926], [4.909, 4.314, 0.443], [2.144, 8.183, 2.751], [6.073, 5.399, 7.919], [2.202, 0.994, 3.364], [9.269, 2.704, 8.764], [7.403, 2.735, 1.505], [6.198, 7.849, 4.634], [6.91, 7.894, 7.447], [2.188, 9.032, 5.427], [1.211, 7.689, 0.055], [2.822, 6.402, 4.763], [1.689, 3.175, 2.117], [6.705, 0.746, 4.146], [9.293, 4.518, 3.326], [7.769, 0.323, 9.849]], "O": [[2.93, 9.832, 9.681], [5.014, 1.142, 0.922], [4.315, 7.577, 6.753], [6.668, 2.839, 8.946], [3.61, 6.215, 9.035], [6.751, 9.089, 2.137], [9.202, 3.521, 6.126], [9.603, 4.579, 0.847], [5.482, 9.844, 6.261], [9.173, 0.995, 2.648], [3.836, 2.598, 8.614], [7.857, 5.653, 5.479], [3.047, 3.328, 4.995], [9.318, 8.005, 2.024], [3.46, 4.414, 7.129], [5.604, 7.562, 0.272], [1.004, 9.502, 7.969], [1.555, 4.695, 9.033], [5.453, 9.782, 8.75], [1.452, 5.966, 2.23], [0.408, 1.32, 6.287], [4.162, 6.23, 2.403], [4.365, 9.321, 3.536], [9.097, 5.48, 8.199], [1.739, 6.958, 7.155], [5.302, 2.423, 5.842], [4.776, 2.919, 3.112], [6.727, 5.659, 2.665], [5.233, 4.915, 4.877], [7.234, 5.247, 0.361], [2.939, 1.112, 6.892], [0.575, 0.268, 0.752]], "Si": [[0.667, 4.453, 2.236], [6.263, 4.414, 9.233], [2.681, 7.532, 6.028], [5.991, 9.208, 3.602], [2.735, 9.425, 3.78], [7.868, 2.078, 9.786], [9.115, 2.145, 7.04], [2.839, 6.684, 3.108], [5.776, 8.253, 6.212], [1.447, 9.32, 9.522], [5.621, 3.366, 4.483], [6.465, 1.137, 5.766], [8.548, 4.252, 4.833], [0.927, 7.601, 1.712], [9.832, 4.341, 9.078], [1.615, 0.28, 6.605]]}}, "run_times": ["a learned potential's quench at 7 K/ps in LAMMPS, 4 melts to a run, 4 runs (399 to 401 atoms): 4,269 to 4,838 s each on 4 vCPUs (AMD EPYC).", "a learned potential's quench of 6 small cells in LAMMPS (80 atoms): 270 s on 4 vCPUs (AMD EPYC).", "r²SCAN relaxation, 6 runs (80 to 82 atoms): 17 to 44 s each on 16 vCPUs (Intel Xeon).", "r²SCAN single point, 6 runs (80 to 82 atoms): 6 to 11 s each on 16 vCPUs (AMD EPYC, Intel Xeon).", "HSE06 single point, 6 runs (80 to 82 atoms): 21 to 29 s each on 16 vCPUs (Intel Xeon)."]}